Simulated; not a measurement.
{"formula": "Sr2Sc2Si2O", "space_group": "I4/mmm", "property": "core-level binding energy in X-ray photoemission", "of": {"line": "Sc 2p3/2"}, "method": {"name": "HSE06 without the valence electrons' spin–orbit coupling, with a core electron lifted to the Fermi level on one atom in a supercell of 63 atoms, and the valence electrons relaxed (ΔSCF)", "program": "dft", "known_error": "In our tests without moments, this calculation in HSE06 missed 25 measured lines of B to Ti by 0.45 eV on average, mostly on the low side."}, "notes": ["The energies are the calculation's own, with no measured line to set their scale. In the supercell, the DFT code's search for a lower state of the electrons was off. Satellites, vibrations and surfaces are left out."], "caution": "Some of these results are doubtful; see the notes after them.", "structure": {"cell": {"a": 4.388, "c": 16.301}, "sites": [["Sr", "4e", 0, 0, 0.17], ["Sc", "4c", 0, 0.5, 0], ["Si", "4e", 0, 0, 0.3839], ["O", "2a", 0, 0, 0]], "relaxed_in": "r²SCAN", "starting_structure": "a guess, made by putting other elements into another crystal's structure, and relaxing or resizing it with learned potentials"}, "values": {"binding_energy_from_the_fermi_level_eV": 398.46, "counted_from": "the Fermi level"}, "ground_state": {"method": "r²SCAN", "program": "dft", "energy_above_hull_meV_per_atom": 0, "magnetic_order": "none"}, "notes_on_the_results": {"notes": ["The crystal has few states at the Fermi level, so the lifted electron may raise that level in the supercell, and the energy with it. In r²SCAN such crystals' lines lay up to 0.8 eV above those with the electron taken out.", "The same calculation in plain r²SCAN gives 401.08 eV. Part of that difference is the core's own, and alike in all of the element's crystals.", "The remaining notes are on the crystal's structure and ground state.", "The ground state's bands, in r²SCAN, touch or overlap only slightly, and that functional can close a real gap."]}, "run_times": {"this_property": ["HSE06 single point (7 atoms, 144 k-points): 10 s on 16 vCPUs (AMD EPYC).", "HSE06 ΔSCF core-level binding energy from a ground state and a spin-polarised core-hole run (63 atoms, 16 k-points): 31 min on 32 vCPUs (Intel Xeon).", "r²SCAN single point (7 atoms, 144 k-points): 9 s on 4 vCPUs (Intel Xeon).", "r²SCAN ΔSCF core-level binding energy from a ground state and a spin-polarised core-hole run (63 atoms, 16 k-points): 1.9 min on 16 vCPUs (Intel Xeon).", "Together these used 17 vCPU-hours."]}}